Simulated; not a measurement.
{"reaction": "C6H5NH2 + cyclo[NHSiH2NHSiH2] → C6H5NHSiH2NHSiH2NH2", "site": "cyclo[NHSiH2NHSiH2] stands for a silazane ring of two Si. The surface is silicon nitride.", "what": "Exchange, which opens the ring. It breaks H–N and Si–N, and makes H–N and Si–N.", "about": "In area-selective deposition, unwanted growth often starts at a few sites or flaws of the surface that should stay bare. This is one first reaction at such a site, of a precursor, a fragment of one, an inhibitor, a co-reactant or a by-product. The second reactant is a small molecule that stands for one site of a surface, and its other groups only cap the bonds that would go on into the solid. It's free in the gas, so it lacks the solid's stiffness, crowding and neighbouring sites, and a cap that bends round and binds can set a value or a trend. Each molecule is taken as a monomer, though some dimerise, as many of Al's do. The entropies and rates are those of two free molecules, so they don't give a chance of sticking to a surface. The reaction was listed by rule, so the same pair may react faster in another way, and its molecules may never have been made. A complex may be held by a cap, and needn't be the lowest. Formulas show which atoms were joined at the start, and no multiple bonds.", "method": {"program": "PySCF 2.15.1, in Gaussian basis sets with density fitting. Elements beyond Kr have scalar-relativistic core potentials, and lighter ones no relativity.", "search": "The learned potential OrbMol-v2 searched each molecule's shapes, conformers and spins. It sought the path from random guesses with the bonds half made, and by drawing the free molecules together, and followed each saddle down on both sides. Isomers of one complex are taken to interconvert freely.", "structures": "The lowest few forms of each molecule and the lowest path's saddles were relaxed in ωB97X-D3(BJ), in def2-TZVP with def2-SVP on C and H. So were that path's intermediates, and the reactants' complex and the deepest one where the potential binds them by over 34 kJ/mol, in one whole spin. That functional also gave the harmonic vibrations (by finite differences), the dipoles, the Mayer bond orders and the Hirshfeld charges, whose free atoms are spherical, spin-restricted Hartree–Fock ones.", "energies": "Single points on those structures in def2-TZVPD, with no counterpoise correction. ωB97M-V is the main method, and each molecule has the spin that is lowest in it. Open shells are unrestricted, and so is a singlet saddle, pair's complex or molecule with a partly filled d shell, where ωB97X-D3(BJ) finds that lower. Those states were tested for stability only in that functional, from which the others start. The d⁰ molecules of Cr, Ru and Os were tested too, unless a doubt says otherwise, but are taken as open shells only where all four functionals prefer that by 8 kJ/mol or more, since exact exchange favours it. Other singlet molecules are restricted and untested. r²SCAN has no exact exchange, and usually puts barriers too low. Spin–orbit coupling is left out, but for the levels of free O, OH and halogen atoms, which are from separate first-order PBE0 runs in our DFT code.", "thermal_terms": "Ideal gases at 1 bar, of rigid rotors with unscaled harmonic vibrations, each in one conformer. The entropy of modes under about 100 cm⁻¹ is damped by Grimme's formula. All the methods share these terms.", "rates": "Transition-state theory from the free reactants over each saddle, with Eckart's tunnelling. That is in series with their meeting, as hard spheres 5 Å across, and with the products' parting, by detailed balance with such a meeting (or for a single product, with its falling apart at kT/h). They're forward rates, in the limit of high pressure, with any complex in a steady state. An error of 10 kJ/mol changes one eightfold at 300 °C. The shared entropies' error can be tenfold too, and isn't in the spread."}, "known_errors": ["Against measurements on small molecules, ωB97M-V missed three of our five marks. Its reaction enthalpies are off by 7 kJ/mol on average (8%) in 27 cases with no transition metal, which passed, and by 20 (24%) in 14 with one, which missed. Its 16 rates of abstraction are off threefold on average, which passed. Its 12 other rates are off twentyfold, and their changes between like cases by 106%, which missed. The worst are its only two of transition metals: Ti(NMe2)4 with NH3 is ten million times too slow, for no known reason, and Fe(CO)4 with H2, which changes spin, 20,000 times too fast. Its 20 activation energies are off by 7 kJ/mol (42%), which missed. In that order CCSD(T), which lacks that Ti case, is off by 6%, 16%, elevenfold, eightfold and 21%. Four more cases have no calculated rate. Nearly all the rates are of silanes and germanes, and none is of Mo, W, Ru, Rh or Ir, nor of an exchange between centres, a silylation, an addition to an oxo or a transfer of O.", "In 47 random cases with a rate, most of them small, a separate search from other random starts gave one over ten times higher in 1 (2%), by 300,000 times, and over ten times lower in 2.", "DFT refines only the potential's lowest saddle for a stage, unless that fails. ", "No site's model was checked against a measurement on a surface. So a small difference between two sites may be chance."], "molecules": {"C6H5NH2": {"spin": "singlet", "reacting_bonds": ["H–N 1.01 Å, order 0.98"], "dipole_D": 1.51, "symmetry_number": 1}, "cyclo[NHSiH2NHSiH2]": {"spin": "singlet", "reacting_bonds": ["Si–N 1.73 Å, order 1.05"], "charges_e": ["Si +0.42"], "dipole_D": 0.0, "symmetry_number": 4}, "C6H5NHSiH2NHSiH2NH2": {"spin": "singlet", "reacting_bonds": ["H–N 1.01 Å, order 0.94", "Si–N 1.74 Å, order 1.09"], "charges_e": ["Si +0.41"], "dipole_D": 1.08, "symmetry_number": 1}}, "the_parted_bond_in_the_product": "H–N 3.79 Å, order 0.00", "reaction_enthalpy_at_298_K_kJ_mol": {"ωB97M-V": -102.4, "PW6B95-D3(BJ)": -94.7, "PBE0-D3(BJ)": -101.9, "r²SCAN-D4": -102.9, "range": "8.2 kJ/mol, 8% of their mean size", "signs": "agree"}, "of_which_zero_point_kJ_mol": 5.8, "reaction_entropy_at_298_K_J_mol_K": -155.0, "ωB97M-V_reaction_free_energy_at_1_bar_kJ_mol": {"100 °C": -43.6, "200 °C": -26.8, "300 °C": -10.1, "400 °C": 6.6}, "paths": [{"whole_spin": "singlet", "tries": 176, "path": "The lowest found. A lower one may exist.", "stages": [{"saddle_between": "the reactants' complex and the product, by descents in DFT", "imaginary_mode_cm-1": "1038i", "enthalpy_over_the_free_reactants_at_298_K_kJ_mol": {"ωB97M-V": 64.4, "PW6B95-D3(BJ)": 66.9, "PBE0-D3(BJ)": 53.1, "r²SCAN-D4": 54.2, "range": "13.8 kJ/mol, 23% of their mean size", "signs": "agree"}, "of_which_zero_point_kJ_mol": -1.6, "entropy_at_298_K_J_mol_K": -179.0, "parting": ["H–N 1.17 Å, order 0.60", "Si–N 2.18 Å, order 0.49"], "forming": ["H–N 1.45 Å, order 0.34", "Si–N 1.90 Å, order 0.70"], "charge_on_the_first_reactants_atoms_e": 0.23, "structure_Å": "N 0.00 0.00 0.00; H -0.45 0.85 0.31; H 0.54 -0.57 0.87; C -0.82 -0.73 -0.92; C -0.64 -2.11 -1.05; H 0.11 -2.62 -0.44; C -1.41 -2.82 -1.97; H -1.26 -3.90 -2.07; C -2.37 -2.17 -2.75; H -2.97 -2.73 -3.47; C -2.55 -0.79 -2.61; H -3.29 -0.27 -3.22; C -1.77 -0.07 -1.70; H -1.90 1.01 -1.60; N 1.89 -0.79 1.33; H 2.19 -0.41 2.22; Si 1.80 0.35 -0.53; H 2.27 1.55 0.20; H 1.45 0.92 -1.88; N 2.72 -1.03 -0.98; H 2.90 -1.29 -1.94; Si 2.90 -1.90 0.51; H 4.30 -1.98 1.03; H 2.42 -3.31 0.38"}]}], "rates": {"°C": [100, 200, 300, 400], "log10_rate_constant_cm3_per_molecule_and_s": {"ωB97M-V": [-24.6, -22.7, -21.5, -20.6], "PW6B95-D3(BJ)": [-24.9, -23.0, -21.7, -20.8], "PBE0-D3(BJ)": [-23.0, -21.4, -20.4, -19.7], "r²SCAN-D4": [-23.1, -21.6, -20.5, -19.8], "range": [1.9, 1.6, 1.3, 1.1]}, "ωB97M-V_log10_chance_per_collision": [-15.1, -13.3, -12.1, -11.2], "ωB97M-V_limited_at_300_°C_by": "a saddle", "ωB97M-V_tunnelling_factor_at_the_highest_saddle": [2.1, 1.6, 1.4, 1.2]}, "doubts": ["Some of these results are doubtful; see the notes after them."], "notes_on_the_results": {"doubts": ["cyclo[NHSiH2NHSiH2] has an imaginary mode, of 164i cm⁻¹, which is counted as real. A lower structure may lie near."]}, "run_times": ["search over shapes, conformers and spins, with the learned potential OrbMol-v2, 3 runs (10 to 24 atoms): 27 to 175 s each on 4 vCPUs (AMD EPYC).", "ωB97X-D3(BJ) relaxations and vibrations, and single points in four functionals, in PySCF (14 atoms): 452 s on 4 vCPUs (AMD EPYC).", "ωB97X-D3(BJ) relaxations and vibrations, and single points in four functionals, in PySCF (10 atoms): 187 s on 8 vCPUs (AMD EPYC).", "ωB97X-D3(BJ) relaxations and vibrations, and single points in four functionals, in PySCF (24 atoms): 1,510 s on 16 vCPUs (AMD EPYC).", "search for a reaction's path, with the learned potential OrbMol-v2, 2 runs (24 atoms): 650 to 671 s each on 16 vCPUs (AMD EPYC).", "ωB97X-D3(BJ) saddle search and vibrations, and single points in four functionals, in PySCF (24 atoms): 3,750 s on 16 vCPUs (AMD EPYC)."]}